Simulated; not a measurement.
{"formula": "ScH2Br", "space_group": "R-3m", "property": "orbital make-up of the electronic states", "method": {"name": "r²SCAN+rVV10, with Löwdin's projections of the states", "program": "our DFT code", "known_error": "In our tests on 61 crystals, our DFT code and VASP agreed within 0.05 eV on a centre and 1 point on a share nine times in ten, but another choice of orbitals often changes a share by 10 to 60% of itself, and typically moves a centre by 0.1 eV, or by 0.3 for an early metal's d and 0.7 for a metal's p."}, "notes": ["Our DFT code projects the states on free atoms' orbitals, made orthogonal by Löwdin's method, and our own script averages over energy, so counts and shares are approximate.", "A shell's centre is the mean energy of the middle 80% of its filled states, over all its element's atoms, and its marks are the means around their 10% and 90% points. Its count includes its share of the bonds, so a formally empty shell has one too.", "Energies are from the valence-band top, and states are counted down to −12 eV, or −17 for Sc 3d and Br 4p. A shell may have gaps between its marks, so its centre is a mean and needn't be a level. Weight in a distant band can pull a mark far out, and the centre too.", "The shares of the highest filled and the lowest empty state are means over any states that are degenerate with them. Those within 0.3 eV can differ, since a flatter band nearby can outweigh that state.", "The rest of the states lies in shells that aren't named, such as most elements' outer s, or in no orbital, as between the atoms. Most metals' empty p shells aren't projected on, so their neighbours' counts and shares take in part of that weight.", "The d shell of Sc is wide enough to take in part of the neighbours' states, so its weight in the filled states can be too high.", "These states are calculated without spin–orbit coupling, which would split Br 4p."], "caution": "The crystal's structure or ground state is in some doubt; see the notes after the results.", "values": {"filled_shells": {"Sc 3d": {"electrons_per_atom": 1.8, "centre_eV": -4.58, "lower_mark_eV": -7.3, "upper_mark_eV": -3.0}, "H 1s": {"electrons_per_atom": 1.2, "centre_eV": -5.4, "lower_mark_eV": -8.0, "upper_mark_eV": -3.2}, "Br 4p": {"electrons_per_atom": 5.3, "centre_eV": -4.6, "lower_mark_eV": -6.5, "upper_mark_eV": -3.3}}, "shares_within_0.3_eV_of_the_valence_band_top_percent": {"H 1s": 73, "Sc 3d": 17, "Br 4p": 3, "the rest": 6}, "shares_within_0.3_eV_of_the_conduction_band_bottom_percent": {"Sc 3d": 90, "Br 4p": 7, "the rest": 3}, "shares_of_the_highest_filled_state_percent": {"H 1s": 84, "Sc 3d": 6, "Br 4p": 2, "the rest": 8}, "shares_of_the_lowest_empty_state_percent": {"Sc 3d": 91, "Br 4p": 6, "the rest": 3}}, "structure": {"cell": {"a": 3.489, "c": 29.875}, "sites": [["Sc", "6c", 0, 0, 0.1173], ["H", "6c", 0, 0, 0.1855], ["H", "6c", 0, 0, 0.4566], ["Br", "6c", 0, 0, 0.2784]], "relaxed_in": "r²SCAN+rVV10", "starting_structure": "a guess, made by putting other elements into another crystal's structure, and relaxing or resizing it with learned potentials"}, "ground_state": {"method": "r²SCAN+rVV10", "program": "our DFT code", "energy_above_hull_meV_per_atom": 0, "magnetic_order": "none"}, "notes_on_the_results": {"notes": ["The remaining notes are on the crystal's structure and ground state.", "In r²SCAN+rVV10, a gap as narrow as this crystal's is often half the real one, or less."]}, "run_times": {"this_property": ["Our DFT code, r²SCAN+rVV10 single point with density of states (8 atoms, 10×10×10 k-mesh, 18×18×18 k-mesh for the density of states): 21 s on 16 vCPUs (Intel Xeon)."]}}